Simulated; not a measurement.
{"material": "R-3m Bi(01-12) on Fm-3m CsF(100)", "family": "metals on semiconductors and insulators", "design": {"substrate": "CsF", "film": "Bi", "fit": 1}, "method": "One abrupt interface between two stoichiometric slabs in vacuum, at 0 K, with the film strained to the substrate. Indices are on the axes of each space group's standard setting. Each crystal was relaxed beforehand in r²SCAN+rVV10 in VASP. The learned potential PET-MAD ranked its faces and endings, and with D3 chose the arrangement, and but for magnetic metals and some other magnets set the film's thinning and inner displacements and each slab's far face, which DFT holds as they are. r²SCAN+rVV10 in our DFT code (PAW, 480 eV, dipole correction) relaxed up to 6 Å on each side of the interface, and the same atoms of each slab alone, for up to three pairs of endings. The values are those of the pair with the highest work of separation less the cost of its two cuts, which is the potential's less what the bare slabs gain in DFT. Band edges are those of the unstrained bulk crystals in HSE06, plus any spin–orbit shift from r²SCAN in VASP, lined up by the atoms' potentials in each slab's middle, and followed to the interface along any field there.", "check_against_measurements": {"summary": "The barriers were compared with published measurements on 249 pairs, whatever face was measured and with a pair's two barriers related by its measured gap, and were 0.45 eV off for electrons and 0.53 for holes (root mean square), with the largest misses on wide gaps. Their differences between two substrates under one metal beat predicting none, though for electrons only narrowly without the gaps of over 5 eV, but those between two metals on one substrate didn't: they were 0.44 eV off against 0.38, though 70% of those measured at 0.2 eV or more had the right sign. The works were compared with those of 62 pairs, mostly from liquid drops on ceramics or glass and then raised by 28% (the median by which the solid metals' calculated surface energies exceed their liquids' measured surface tensions), and were 0.76 J/m² too high on average, most of all on nitrides, SiC and diamond, and their differences were worse than predicting none (1.04 against 0.54 J/m²). The dipole is unchecked. Where two metals' barriers were calculated to differ by 0.65 eV or more, the measured difference was typically a third of that, so a ranking of metals is the calculation's, and may not hold in real contacts. The 25 electron barriers that were calculated at 0.6 eV or less, with 1.5 eV or more for holes, were 0.5 eV too low on average. About a fifth of the library was added after this comparison: most of its magnets, ordered alloys and semimetals, every crystal of over 24 atoms, and those with Pr, Nd or a noble gas. Eleven electron barriers with those metals, seven of them Cr's, were then 0.77 eV off, or 0.43 without Cr on BN, which was 2.2 eV too low. Three more were stopped unfinished.", "properties": {"electron barrier": {"bar": "missed, with an error in a change of substrate of 0.63 eV, against a bar of 0.40 and 1.31 for predicting no change", "least_change_taken_as_resolved": "0.65 eV"}, "hole barrier": {"bar": "missed, with an error in a change of substrate of 0.80 eV, against a bar of 0.40 and 1.71 for predicting no change", "least_change_taken_as_resolved": "0.8 eV"}}, "failed": {"a barrier's change between two metals on one substrate": "an error of 0.44 eV, against a bar of 0.40 and 0.38 for predicting no change", "work of separation": "an error in a change of 1.04 J/m², against a bar of 0.45 and 0.54 for predicting no change"}}, "known_limit": "Against measurements of liquid metals on crystals with a gap, this method's works of separation did worse than predicting no change. They are those of ideal, clean faces, and can be many times the measured ones, above all on diamond, SiC and nitrides. Our DFT code often warns that a k-mesh, which is shifted off Γ, lacks the crystal's symmetry. For 107 bulk crystals with that warning, the HSE06 gaps were within 0.1 eV of VASP's. Its effect on the slabs is untested.", "warnings": ["So thin a slab of Bi(01-12) tends to pair its four planes into two bilayers, and then lacks the bulk's interior.", "Nothing tests how far the two crystals would react in time, or whether this interface could be grown. Other faces, endings or oxygen contents can give very different values."], "caution": "Some of these results are doubtful; see the notes after them.", "substrate": {"formula": "CsF", "space_group": "Fm-3m", "lattice_lengths_A": [5.951, 5.951, 5.951], "face": "(100)", "cells_in_the_ending": 1, "outer_planes_before_relaxing": "CsF, CsF at 3.0 Å", "on_the_relaxed_bare_face": "each element's outermost atom lies at a depth of 0.0 Å for Cs and 0.1 Å for F", "hse06_gap_eV": 7.35, "r2scan_rvv10_gap_without_spin_orbit_coupling_eV": 6.09, "spin_orbit_coupling_included": true, "bare_ionisation_energy_eV": 6.9, "bare_electron_affinity_eV": -0.45}, "film": {"formula": "Bi", "space_group": "R-3m", "lattice_lengths_A": [4.524, 4.524, 12.052], "face": "(01-12)", "cells_in_the_ending": 1, "outer_planes_before_relaxing": "Bi₂, Bi₂ at 3.4 Å", "note": "The lattice lengths are the unstrained crystal's, and the bare levels the strained film's.", "bare_work_function_eV": 4.15}, "fit": "4 cells of Bi(01-12) on 5 of CsF(100), with [01-1-1] along [01-3], in 88.5 Å² and 102 atoms; the film is strained by +4.0% and −1.8% in the plane and +0.0% along its normal", "values": {"electron_barrier_eV": 4.11, "hole_barrier_eV": 3.23, "work_of_separation_J_per_m2": 0.23, "shortest_distance_across_A": 3.62, "interface_dipole_eV": 0.48}, "standard_errors": {}, "definitions": {"electron_barrier_eV": "The substrate's conduction edge less the Fermi level.", "hole_barrier_eV": "The Fermi level less the substrate's valence edge.", "work_of_separation_J_per_m2": "The energy to part the interface into two relaxed slabs, with the film still strained.", "shortest_distance_across_A": "The shortest distance between an atom of the substrate and one of the film.", "interface_dipole_eV": "How far joining raises the film's levels against the substrate's, from where a common vacuum level puts them."}, "search": ["the learned potential PET-MAD, with D3's dispersion, relaxed 32 placings, and has a work of separation of 0.22 J/m² for this one", "CsF ends, before relaxing and in one cell of its face, in CsF, CsF at 3.0 Å", "Bi ends, before relaxing and in one cell of its face, in Bi₂, Bi₂ at 3.4 Å"], "other_endings": [], "bonding": "shortest distance across 3.62 Å (Bi–F, the film's atom first); contacts within 1.17 times their covalent radii and 0.7 Å of both atoms' shortest: Bi–Cs 11.3 per nm² at 3.86–4.49 Å", "structure": {"cell_A": [[4.208, 8.416, 0.0], [-8.416, 4.208, 0.0], [0.0, 0.0, 44.8]], "symbols": "Cs F Cs F Cs F Cs F Cs F Cs F Cs F Cs F Cs F Cs F Cs F Cs F Cs F Cs F Cs F Cs F Cs F Cs F Cs F Cs F Cs F Cs F Cs F Cs F Cs F Cs F Cs F Cs F Cs F Cs F Cs F Cs F Cs F Cs F Cs F Bi Bi Bi Bi Bi Bi Bi Bi Bi Bi Bi Bi Bi Bi Bi Bi Bi Bi Bi Bi Bi Bi Bi Bi Bi Bi Bi Bi Bi Bi Bi Bi", "substrate_atoms": 70, "positions_from_the_learned_potential_A": [[-4.21, 4.21, 6.78], [-2.11, 6.31, 6.89], [-2.1, 6.32, 9.79], [-4.21, 4.22, 9.72], [-4.21, 4.21, 12.78], [-2.1, 6.31, 12.78], [-2.1, 6.31, 15.75], [-4.21, 4.21, 15.75], [-4.21, 4.21, 18.73], [-2.1, 6.31, 18.73], [-2.11, 6.32, 21.73], [-4.21, 4.22, 21.72], [-4.17, 4.16, 24.7], [-2.08, 6.26, 24.6], [-4.21, 8.42, 6.78], [-2.11, 10.52, 6.89], [-2.1, 10.53, 9.79], [-4.21, 8.42, 9.72], [-4.21, 8.42, 12.78], [-2.1, 10.52, 12.78], [-2.1, 10.52, 15.75], [-4.21, 8.42, 15.75], [-4.21, 8.42, 18.73], [-2.1, 10.52, 18.73], [-2.11, 10.52, 21.74], [-4.21, 8.43, 21.77], [-4.19, 8.36, 24.81], [-2.08, 10.46, 24.64], [-0.0, 0.0, 6.78], [-6.32, 6.31, 6.89], [-6.3, 6.32, 9.79], [-0.0, 0.01, 9.72], [0.0, 0.0, 12.78], [-6.31, 6.31, 12.78], [-6.31, 6.31, 15.75], [0.0, 0.0, 15.75], [0.0, 0.0, 18.73], [-6.31, 6.31, 18.73], [-6.31, 6.32, 21.77], [4.2, 8.42, 21.74], [-4.18, 12.56, 24.73], [-6.28, 6.24, 24.68], [-0.0, 4.21, 6.78], [2.1, 6.31, 6.89], [2.11, 6.32, 9.79], [-0.0, 4.22, 9.72], [-0.0, 4.21, 12.78], [2.1, 6.31, 12.78], [2.1, 6.31, 15.75], [-0.0, 4.21, 15.75], [-0.0, 4.21, 18.73], [2.1, 6.31, 18.73], [2.11, 6.31, 21.77], [0.01, 4.22, 21.75], [0.04, 4.15, 24.78], [2.13, 6.25, 24.7], [-0.0, 8.42, 6.78], [-2.11, 2.1, 6.89], [-2.1, 2.11, 9.79], [-0.0, 8.42, 9.72], [-0.0, 8.42, 12.78], [-2.1, 2.1, 12.78], [-2.1, 2.1, 15.75], [-0.0, 8.42, 15.75], [-0.0, 8.42, 18.73], [-2.1, 2.1, 18.73], [-2.09, 2.11, 21.74], [0.0, 8.43, 21.71], [0.0, 8.37, 24.68], [-2.06, 2.05, 24.64], [-3.17, 11.47, 38.02], [-2.28, 7.97, 38.0], [-2.14, 8.24, 34.96], [-3.35, 11.09, 34.97], [0.81, 8.88, 31.5], [-2.51, 7.53, 31.44], [-2.32, 7.83, 28.43], [-3.55, 10.66, 28.41], [-5.27, 7.26, 38.02], [-4.39, 3.77, 38.0], [-4.25, 4.04, 34.96], [-5.45, 6.88, 34.97], [-1.3, 4.67, 31.46], [-4.63, 3.31, 31.51], [-4.49, 3.6, 28.51], [-5.68, 6.45, 28.39], [1.04, 9.36, 38.02], [1.93, 5.87, 38.0], [2.07, 6.14, 34.96], [0.86, 8.98, 34.97], [-3.43, 10.97, 31.43], [1.7, 5.41, 31.39], [1.86, 5.74, 28.37], [0.68, 8.58, 28.5], [-1.06, 5.16, 38.02], [-0.18, 1.66, 38.0], [-0.04, 1.93, 34.96], [-1.25, 4.78, 34.97], [-5.51, 6.77, 31.41], [-0.39, 1.22, 31.45], [-0.27, 1.55, 28.43], [-1.51, 4.37, 28.46]], "relaxed_positions_A": [[-4.21, 4.21, 6.78], [-2.11, 6.31, 6.89], [-2.1, 6.32, 9.79], [-4.21, 4.22, 9.72], [-4.21, 4.21, 12.78], [-2.1, 6.31, 12.78], [-2.1, 6.31, 15.75], [-4.21, 4.21, 15.75], [-4.21, 4.21, 18.73], [-2.1, 6.31, 18.73], [-2.1, 6.31, 21.71], [-4.21, 4.2, 21.71], [-4.17, 4.18, 24.62], [-2.08, 6.28, 24.63], [-4.21, 8.42, 6.78], [-2.11, 10.52, 6.89], [-2.1, 10.53, 9.79], [-4.21, 8.42, 9.72], [-4.21, 8.42, 12.78], [-2.1, 10.52, 12.78], [-2.1, 10.52, 15.75], [-4.21, 8.42, 15.75], [-4.21, 8.42, 18.73], [-2.1, 10.52, 18.73], [-2.11, 10.51, 21.71], [-4.21, 8.4, 21.77], [-4.2, 8.38, 24.74], [-2.1, 10.48, 24.64], [-0.0, 0.0, 6.78], [-6.32, 6.31, 6.89], [-6.3, 6.32, 9.79], [-0.0, 0.01, 9.72], [0.0, 0.0, 12.78], [-6.31, 6.31, 12.78], [-6.31, 6.31, 15.75], [0.0, 0.0, 15.75], [0.0, 0.0, 18.73], [-6.31, 6.31, 18.73], [-6.31, 6.3, 21.73], [4.21, 8.41, 21.75], [-4.19, 12.58, 24.71], [-6.28, 6.27, 24.7], [-0.0, 4.21, 6.78], [2.1, 6.31, 6.89], [2.11, 6.32, 9.79], [-0.0, 4.22, 9.72], [0.0, 4.21, 12.78], [2.1, 6.31, 12.78], [2.1, 6.31, 15.75], [0.0, 4.21, 15.75], [0.0, 4.21, 18.73], [2.1, 6.31, 18.73], [2.11, 6.3, 21.74], [0.01, 4.21, 21.75], [0.03, 4.16, 24.71], [2.11, 6.27, 24.71], [-0.0, 8.42, 6.78], [-2.11, 2.1, 6.89], [-2.1, 2.11, 9.79], [-0.0, 8.42, 9.72], [0.0, 8.42, 12.78], [-2.1, 2.1, 12.78], [-2.1, 2.1, 15.75], [0.0, 8.42, 15.75], [0.0, 8.42, 18.73], [-2.1, 2.1, 18.73], [-2.09, 2.1, 21.71], [0.01, 8.41, 21.71], [0.0, 8.39, 24.63], [-2.08, 2.06, 24.63], [-3.34, 11.14, 37.89], [-2.45, 7.65, 37.87], [-2.31, 7.92, 34.83], [-3.52, 10.77, 34.83], [0.82, 8.91, 31.48], [-2.5, 7.55, 31.39], [-2.31, 7.86, 28.35], [-3.53, 10.68, 28.38], [-5.44, 6.94, 37.89], [-4.55, 3.44, 37.87], [-4.41, 3.71, 34.83], [-5.62, 6.56, 34.83], [-1.29, 4.71, 31.44], [-4.62, 3.34, 31.46], [-4.47, 3.63, 28.43], [-5.68, 6.46, 28.33], [0.87, 9.04, 37.89], [1.76, 5.55, 37.87], [1.9, 5.82, 34.83], [0.69, 8.66, 34.83], [-3.42, 11.01, 31.42], [1.71, 5.44, 31.34], [1.88, 5.78, 28.29], [0.68, 8.6, 28.45], [-1.23, 4.83, 37.89], [-0.35, 1.34, 37.87], [-0.21, 1.61, 34.83], [-1.41, 4.45, 34.83], [-5.5, 6.81, 31.38], [-0.39, 1.24, 31.41], [-0.27, 1.58, 28.37], [-1.5, 4.39, 28.42]], "largest_force_eV_per_A": 0.024}, "notes_on_the_results": {"warnings": ["Bi has few states at its Fermi level, which its faces, strain or doping can therefore move, and it's calculated without spin–orbit coupling."]}, "run_times": ["structure search with the learned potential PET-MAD and D3 (102 atoms): 132 s on 16 vCPUs (AMD EPYC).", "r²SCAN+rVV10 potentials and edges of a bulk crystal in our DFT code (2 atoms): 6 s on 16 vCPUs (AMD EPYC).", "HSE06 band edges of a bulk crystal in our DFT code (2 atoms): 6 s on 16 vCPUs (AMD EPYC).", "r²SCAN+rVV10 relaxation of a slab in our DFT code, 3 runs (32 to 102 atoms): 53 to 533 s each on 16 vCPUs (Intel Xeon).", "r²SCAN+rVV10 single point of a slab in our DFT code (102 atoms): 206 s on 60 vCPUs (AMD EPYC).", "r²SCAN+rVV10 single point of a slab in our DFT code, 2 runs (32 to 70 atoms): 72 to 217 s each on 16 vCPUs (Intel Xeon)."]}